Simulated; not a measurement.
{"formula": "Sr2Pt8Ge", "space_group": "Amm2", "property": "Bader charges", "method": {"name": "r²SCAN, with Bader's analysis of the density", "program": "our DFT code", "known_error": "In our tests on over 100 crystals, our DFT code's and VASP's mean charges of an element differed by 0.01 e in the median, and by about 0.3 e at most, in perchlorates, where our DFT code's match a calculation with all the electrons."}, "notes": ["Sites are numbered by element in the order of the structure's list, and are given only where an element's atoms differ by 0.05 e or more.", "A Bader charge is not an oxidation state: in a salt it's usually smaller, and in an alloy it also counts how the atoms share the space.", "Our own script averages the atoms' charges, and gives any maximum of the density on a bond between two like atoms of a non-metal or metalloid to those atoms.", "Electrons between the atoms, as in an electride, count as an atom's unless the density has a maximum there.", "The values leave out spin–orbit coupling."], "values": {"mean_charges_e": {"Sr": 1.46, "Pt": -0.44, "Ge": 0.59}, "charges_of_unlike_sites_e": {"Pt1": -0.5, "Pt2": -0.82, "Pt3": -0.35, "Pt4": -0.43, "Pt5": -0.32}, "mean_basin_volumes_Å3": {"Sr": 17.0, "Pt": 20.2, "Ge": 14.1}}, "structure": {"cell": {"a": 4.245, "b": 17.885, "c": 5.524}, "sites": [["Sr", "4d", 0, 0.1217, 0], ["Pt", "2a", 0, 0, 0.4974], ["Pt", "2b", 0.5, 0, 0.1614], ["Pt", "4d", 0, 0.2017, 0.4979], ["Pt", "4e", 0.5, 0.1131, 0.4968], ["Pt", "4e", 0.5, 0.2496, 0.7469], ["Ge", "2b", 0.5, 0, 0.7379]], "relaxed_in": "r²SCAN", "starting_structure": "a guess, made by putting other elements into another crystal's structure, and relaxing or resizing it with learned potentials"}, "ground_state": {"method": "r²SCAN", "program": "our DFT code", "energy_above_hull_meV_per_atom": 0, "magnetic_order": "none"}, "run_times": {"this_property": ["Our DFT code, r²SCAN single point with Bader charges (11 atoms, 432 k-points): 64 s on 4 vCPUs (AMD EPYC)."]}}